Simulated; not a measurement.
{"formula": "Ag3GeP7", "space_group": "P2_1/m", "property": "lattice thermal conductivity", "of": {"temperature_K": 300}, "method": {"name": "the phonons' Boltzmann equation with three-phonon, four-phonon and isotope scattering, and wave-like tunnelling between branches, on forces from r²SCAN", "program": "The DFT code, phono3py 4.13 and FourPhonon 1.3, with our own scripts for the force constants", "known_error": "In our test of r²SCAN near 300 K on 44 crystals that are bonded in three dimensions, it lay typically 13% above single crystals' measured values and 50% above polycrystals', and one in ten was off by a factor of 2."}, "notes": ["The crystal is taken as perfectly ordered, and any mixing of its elements on one kind of site, as in a solid solution, would usually lower the conductivity, and greatly if their masses differ widely.", "The conductivity is a mean over directions, for the perfect lattice as it is at 0 K, whether or not that survives to this temperature.", "The force constants were fitted to the forces in 70 randomly displaced supercells, with Born charges found by perturbation theory with r²SCAN.", "The strongest bonds set the cubic forces' share, which says little of a loosely held atom.", "The carriers' medians are weighted by the heat that each mode carries, and that of the free path needn't be the product of the other two. These medians follow whichever modes still carry the heat, so more scattering can raise them.", "Branches are counted from the lowest at each wavevector.", "The phonons' mesh has 315 wavevectors, and a listed mode's share of the heat is that of all its equivalent wavevectors together. The modes nearest Γ also stand for the longer waves that the mesh misses, so their shares, and those of the lowest frequencies, depend on the mesh.", "Tunnelling between branches is in the conductivity, and is left out of the shares of the heat and of the medians.", "An element's sites are numbered in the order in which the structure lists them.", "Wavevectors q are in the reciprocal axes of the conventional cell."], "caution": "The crystal's structure or ground state is in some doubt; see the notes after the results.", "structure": {"cell": {"a": 6.26, "b": 11.015, "c": 6.412, "beta": 107.21}, "sites": [["Ag", "2e", 0.0788, 0.25, 0.3205], ["Ag", "4f", 0.3053, 0.6101, 0.6877], ["Ge", "2e", 0.6939, 0.25, 0.9498], ["P", "2e", 0.2939, 0.25, 0.7308], ["P", "4f", 0.1701, 0.0814, 0.8396], ["P", "4f", 0.1969, 0.5993, 0.279], ["P", "4f", 0.2811, 0.0834, 0.1962]], "relaxed_in": "r²SCAN", "starting_structure": "a guess, made by putting other elements into another crystal's structure, and relaxing or resizing it with learned potentials"}, "values": {"conductivity_W_per_m_K": 2.2, "conductivity_by_axis_W_per_m_K": {"a": 2.4, "b": 2.3, "c": 2.0}, "isotopically_pure_conductivity_W_per_m_K": 2.2, "conductivity_in_100_nm_grains_W_per_m_K": 1.4, "conductivity_by_axis_within_one_100_nm_grain_W_per_m_K": {"a": 1.5, "b": 1.5, "c": 1.2}, "frequency_below_which_heat_is_carried_in_100_nm_grains_cm-1": {"50%": 43, "90%": 131}, "percent_of_heat_by_the_lowest_three_branches_in_100_nm_grains": 68, "lattice_thermal_diffusivity_mm2_per_s": 1.2, "isochoric_heat_capacity_MJ_per_m3_K": 1.89, "heat_carriers": {"median_free_path_nm": 53, "median_speed_km_per_s": 2.5, "median_lifetime_ps": 18, "percent_of_heat_capacity_that_carries_half_the_heat": 0.36}, "frequency_below_which_heat_is_carried_cm-1": {"50%": 35, "90%": 104}, "percent_of_heat_by_frequency_cm-1": {"0 to 20": 15, "20 to 40": 44, "40 to 60": 23, "60 to 80": 3, "80 to 100": 3, "100 to 120": 5, "120 to 140": 2, "140 to 160": 1, "over 160": 5}, "percent_of_heat_by_branch": {"1": 37, "2": 25, "3": 17, "4": 2, "5": 1, "6": 0, "7 to 66": 17}, "modes_that_carry_the_most_heat": [{"branch": 1, "at": "q = (0, 1/5, 1/7)", "equivalent_wavevectors": 4, "frequency_cm-1": 23, "speed_km_per_s": 3.0, "lifetime_ps": 48, "percent_of_heat": 4.1}, {"branch": 3, "at": "q = (0, 1/5, 0)", "equivalent_wavevectors": 2, "frequency_cm-1": 31, "speed_km_per_s": 4.8, "lifetime_ps": 31, "percent_of_heat": 3.5}, {"branch": 2, "at": "q = (1/9, 0, 0)", "equivalent_wavevectors": 2, "frequency_cm-1": 18, "speed_km_per_s": 2.9, "lifetime_ps": 83, "percent_of_heat": 3.3}, {"branch": 1, "at": "q = (0, 0, 1/7)", "equivalent_wavevectors": 2, "frequency_cm-1": 16, "speed_km_per_s": 2.2, "lifetime_ps": 100, "percent_of_heat": 3.0}, {"branch": 1, "at": "q = (1/9, 0, 0)", "equivalent_wavevectors": 2, "frequency_cm-1": 15, "speed_km_per_s": 2.8, "lifetime_ps": 75, "percent_of_heat": 2.9}, {"branch": 3, "at": "q = (1/9, 0, 0)", "equivalent_wavevectors": 2, "frequency_cm-1": 33, "speed_km_per_s": 5.0, "lifetime_ps": 24, "percent_of_heat": 2.9}, {"branch": 1, "at": "q = (1/9, 1/5, 0)", "equivalent_wavevectors": 4, "frequency_cm-1": 21, "speed_km_per_s": 3.0, "lifetime_ps": 34, "percent_of_heat": 2.8}, {"branch": 1, "at": "q = (1/9, 1/5, −1/7)", "equivalent_wavevectors": 4, "frequency_cm-1": 24, "speed_km_per_s": 2.5, "lifetime_ps": 48, "percent_of_heat": 2.7}], "heat_capacity_weighted_anharmonic_linewidth_percent_of_frequency": 2.1, "cubic_forces_at_classical_thermal_displacements_percent_of_harmonic": 18, "four_phonon_percent_of_heat_carrying_phonons_scattering": 12, "tunnelling_percent_of_conductivity": 6}, "ground_state": {"method": "r²SCAN", "program": "dft", "energy_above_hull_meV_per_atom": 0, "magnetic_order": "none"}, "notes_on_the_results": {"notes": ["The conductivity would be 16% higher without four-phonon scattering, and unchanged in the relaxation-time approximation.", "Our own correction for the longest sound waves, which phono3py's mesh samples poorly, gives 18% of the conductivity.", "The grains' walls are taken to scatter every phonon. The conductivity in grains includes 0.14 W/(m K) of tunnelling, which was calculated again with the walls' scattering added to the modes' widths. The values by axis within one grain include tunnelling.", "Tunnelling isn't calculated again for the mean values without four-phonon scattering and with one isotope of each element, but is held at 0.14 W/(m K).", "By the fitted force constants, the lowest optical mode at Γ is 54 cm⁻¹, with 91% of its kinetic energy on Ag (57% on Ag1 and 34% on Ag2); and the lowest mode of the waves that double the cell, at q = (0, 1/2, 0), is 34 cm⁻¹, with 59% of its kinetic energy on Ag (36% on Ag2 and 23% on Ag1), 31% on P and 10% on Ge. Under 40 cm⁻¹ the fit can be off by tens of cm⁻¹, and can hide a weak instability. A mode can be low because its atoms are heavy, so these shares needn't show which atom is held most loosely.", "A separate calculation of its harmonic spectrum, by frozen waves, found no imaginary mode at its own wavevectors.", "The remaining notes are on the crystal's structure and ground state.", "In r²SCAN, a gap as narrow as this crystal's is often half the real one, or less."]}, "run_times": {"this_property": ["Drawing of randomly displaced supercells: 2 s on 4 vCPUs (Intel Xeon).", "r²SCAN single point, 74 runs: from 21 s (66 atoms, 12 k-points) to 4.9 min (110 atoms, 48 k-points) on 16 vCPUs, summing to 97 min.", "r²SCAN DFPT permittivity and Born charges with their ground state (22 atoms, 108 k-points, further k-points of its own for the field's response): 5.5 min on 16 vCPUs (Intel Xeon).", "phono3py and FourPhonon, phonon Boltzmann transport with three-phonon scattering and randomly sampled four-phonon processes, after a fit of force constants to given forces (22 atoms, 315 three-phonon q-points): 7.0 min on 16 vCPUs (AMD EPYC).", "Together these used 29 vCPU-hours."]}}